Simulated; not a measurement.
{"film": "amorphous In₂O₃", "defect": "an added N₂ molecule", "series": "N₂ molecules in amorphous In₂O₃, from site to site", "method": "Plane-wave PAW DFT in our DFT code, at the one k-point (¼, ¼, ¼) and at the film's own fixed lattice. r²SCAN found the structures, with the middle of a smooth cutoff at 330 eV in the searches and then at 540 eV. HSE06, DD-PBE0 and HISS are single points at those structures, at 510 eV. DD-PBE0 has 1/ε∞ = 0.243 of exact exchange, by the film's calculated ε∞, and HISS is a double range-separated hybrid. An even number of electrons was relaxed without spin, and then tested for a lower magnetic state in r²SCAN, but not in the hybrids. \"HSE06, relaxed\" is no single point, but has each structure converged again in HSE06. At each charge DFT relaxed starting structures about the site. Where a first round of those gave a form of the wanted sort, with an even number of electrons, a learned potential proposed more. The lowest form of that sort was taken, which needn't be the lowest in the cell. Where hops were searched, it then settled, step by step, into any lower minimum that it reaches with its charge kept, either over less than 0.2 eV or, if that minimum is no hop away, by a way no higher than its lowest hop. The film wasn't annealed about it. Only whole, neutral N₂ was searched. The first starts lay within about 3.5 Å of the chosen O, and were followed wherever they relaxed to. No dispersion correction was added, which would lower a molecule's energy in the film. Its turning and rattling are treated as harmonic vibrations, which is crude in a wide void. A hop moves the defect by over 1.5 Å, or changes which anions are bonded to each other. It keeps its charge all the way, and in r²SCAN has a barrier back of at least 0.15 eV. Ways on which the charge leaves for a band weren't aimed at, and don't count. A hop may only cross the void that it's in, and leaving that can take several times as much, so the lowest doesn't show how mobile it is. It starts beside its cell's widest void, so the barriers to leaving that are probably higher than those between narrower places. A hop's barrier is r²SCAN's highest saddle over the start, with no zero-point energy or correction for images. Where it has several, those within 0.1 eV of that one were tested too, and some lower ones, as where its prefactor is large. Its rate adds the waiting time over any of them that lengthens the wait by a quarter or more in some method. An untested one may still be the slowest. A rate is along that one way, and counts no time in any minimum but the start. A hop's end may fall further. A single hop may be undone, so these aren't the activation energies of diffusion. Climbing-image nudged elastic bands (NEBs) ran towards the likeliest neighbouring minima. A saddle was sought at each hump, and any that converged was relaxed down both sides, until saddles, or NEBs with no hump, joined the two ends, or a few rounds had run. The lowest hops found are given, with each sort of end in turn. Rates are from harmonic transition-state theory with quantum modes and no thermal expansion, times Skodje and Truhlar's tunnelling factor for a parabolic barrier. A prefactor is one saddle's rate divided by exp(−barrier/kT), so it includes the zero-point energy, which the barrier leaves out. Every method's rate has r²SCAN's prefactor, in which any other mode within 15 cm⁻¹ of zero counts as 15. The modes are the whole cell's, at the lower cutoff. Structures and charges are r²SCAN's. A way that was still unjoined after a few rounds of NEBs was dropped, unless those put it under every joined hop, in which case more were run. In, Ga and Zn count as bonded to O, F or N within 2.65, 2.35 and 2.5 Å, and to Cl within 0.35 more. Two anions are bonded within 2.1 Å, or 2.3 with Cl. A metal's count of O leaves out an added O₂. Its bond to O is broken or made if it passes that length by 0.15 Å on both sides.", "film's_making": "The film is modelled by 7 cubic, periodic and stoichiometric cells of 180 atoms, with no surface and no hydrogen of their own. A learned potential cooled each from a melt, at 30 K/ps from 1,900 to 700 K, at no pressure. Most compositions were cooled more slowly, but those like this one then tend to crystallise. 5 more of this film's cells were dropped for beginning to crystallise. r²SCAN relaxed the cells to zero pressure, though a cube keeps a shear stress of about 1 GPa, and aged them: it put a vacancy (neutral, and +2) or a proton at each O, or a hydride beside each metal atom, relaxed, undid that and relaxed again, and kept any form that was over 0.04 eV lower with no O–O or metal–metal bond. A wider search can still find lower ones. A sputtered or ALD film isn't made so, and its structure may differ.", "known_errors": "At 14 sites of seven such defects in two compositions, r²SCAN's search was repeated with about twice the starts and paths. Two, of F and Cl in an O's place, found lower starts and hadn't ended. Of the others' 14 lowest barriers, eight stayed within 0.05 eV, and six fell, by 3 to 23%, so a lower hop is often missed. Converged again in cells four times as large, in r²SCAN at the lower cutoff, 13 barriers moved by 0.06 eV (root mean square; 4% of their mean), and one of them by about 20%. Another, which moves 26 atoms, didn't converge there. At the same structures, 94 r²SCAN barriers, none of them O₂'s, differed in VASP by 0.05 eV (root mean square; 4% of their mean), and the oxide ion's by 9%. Against the RPA at the same structures, 131 barriers of F, Cl, N₂ and the oxide ion differed by 8% in r²SCAN, 4% in HSE06, 5% in DD-PBE0 and 14% in HISS (root mean squares, over their mean of 1.3 eV). These defects' prefactors weren't tested, and nor was the harmonic approximation.", "lab_check": "We know of no measured barrier or rate that is surely this defect's, so these values are unchecked.", "cell": {"atoms": "In72 O108", "side_Å": 13.46, "film's_density_g/cm³": 6.77}, "site": "cell 1, site 159, an O that was chosen beside its cell's widest void", "charges": [{"charge": "0", "start": {"it_is": "an N₂ molecule", "bonds": ["N–N at 1.098 Å"], "its_anions": [{"atom": "N", "its_metals_(and_how_many_O_each_has)": "none", "Bader_charge_e": 0.03}, {"atom": "N", "its_metals_(and_how_many_O_each_has)": "none", "Bader_charge_e": -0.15}]}, "search": "12 relaxations at neighbouring places, 14 NEBs and 9 saddles, some of which may be the same", "hops": [{"hop": "N₂ moves to another place", "its_move_Å": 2.56, "saddles_on_the_way": 1, "film's_change": {"furthest_move": "N by 3.47 Å", "move_over_0.5_Å": "2 N, 2 O and 2 In", "bonds_broken": "1 In–O", "bonds_made": "4 In–O"}, "saddle": {"its_unstable_mode_moves_most": "N", "bonds": ["N–N at 1.098 Å"], "its_anions": [{"atom": "N", "its_metals_(and_how_many_O_each_has)": "none", "Bader_charge_e": -0.07}, {"atom": "N", "its_metals_(and_how_many_O_each_has)": "In at 2.59 Å (5 O)", "Bader_charge_e": -0.05}], "atoms_within_3.5_Å_of_the_moving_N_xyz": "N 0.00 0.00 0.00; N 0.64 -0.65 -0.62; O -0.48 1.66 -1.91; O -1.53 -1.68 1.22; In 1.03 2.29 -0.66; O 2.43 0.92 0.50; O -1.13 -1.89 -1.76; O 1.44 -1.90 1.63; In -0.08 -3.00 0.53; In -1.44 0.06 -2.73; In 0.41 -0.76 3.03; O 0.17 3.14 0.95; O -2.71 1.57 1.35; In 3.26 -1.04 0.58; O -3.16 0.09 -1.47", "imaginary_wavenumber_cm⁻¹": 64}, "end": {"it_is": "an N₂ molecule", "bonds": ["N–N at 1.098 Å"], "its_anions": [{"atom": "N", "its_metals_(and_how_many_O_each_has)": "none", "Bader_charge_e": -0.04}, {"atom": "N", "its_metals_(and_how_many_O_each_has)": "none", "Bader_charge_e": -0.1}]}, "end_over_the_start_eV": {"r²SCAN": 0.46, "HSE06": 0.51, "DD-PBE0": 0.5, "HISS": 0.58, "HSE06, relaxed": 0.5}, "barrier_eV": {"r²SCAN": 0.62, "HSE06": 0.58, "DD-PBE0": 0.58, "HISS": 0.55, "HSE06, relaxed": 0.57}, "barrier's_range_across_methods": {"eV": 0.07, "percent_of_their_mean": 12}, "zero-point_change_eV": 0.02, "rates": {"100 °C": {"prefactor_THz": 1.4, "log10_of_the_rate_per_second": {"r²SCAN": 3.8, "HSE06": 4.4, "DD-PBE0": 4.3, "HISS": 4.8, "HSE06, relaxed": 4.5}, "range_in_decades": 0.9}, "250 °C": {"prefactor_THz": 1.6, "log10_of_the_rate_per_second": {"r²SCAN": 6.3, "HSE06": 6.6, "DD-PBE0": 6.6, "HISS": 6.9, "HSE06, relaxed": 6.7}, "range_in_decades": 0.7}, "400 °C": {"prefactor_THz": 1.6, "log10_of_the_rate_per_second": {"r²SCAN": 7.6, "HSE06": 7.9, "DD-PBE0": 7.9, "HISS": 8.1, "HSE06, relaxed": 8.0}, "range_in_decades": 0.5}}, "notes": ["In HISS there is little or no barrier back, so the end wouldn't last."]}], "barriers_of_the_other_hops_that_were_found,_in_r²SCAN_at_the_lower_cutoff_eV": [3.6, 3.71]}], "note_on_the_runs": "A run of rough relaxations has up to four, with the time of all and the steps of the longest.", "run_times": ["rough r²SCAN relaxations of a search, in our DFT code, 3 runs (182 atoms): 641 to 1,023 s each on 4 vCPUs (AMD EPYC, Intel Xeon).", "rough r²SCAN bands, with their saddles and descents, in our DFT code, 14 runs (182 atoms): 301 to 8,334 s each on 4 vCPUs (AMD EPYC, Intel Xeon).", "r²SCAN saddle search and single point, in our DFT code (182 atoms): 346 s on 8 vCPUs (AMD EPYC).", "single points in HSE06, DD-PBE0, HISS, with the search for lower states, in our DFT code, 2 runs (182 atoms): 44 to 46 s each on one H100.", "HSE06 saddle search and single point, in our DFT code (182 atoms): 35 s on one H100.", "r²SCAN relaxation and single point, in our DFT code (182 atoms): 362 s on 8 vCPUs (Intel Xeon).", "HSE06 relaxation and single point, in our DFT code (182 atoms): 38 s on one H100.", "the whole cell's rough r²SCAN force constants, by finite differences, in our DFT code, 2 runs (182 atoms): 239 to 272 s each on one H100."]}